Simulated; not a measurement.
{"formula": "Ba2MgSb2", "space_group": "Ibam", "property": "orbital make-up of the electronic states", "method": {"name": "r²SCAN+rVV10, with Löwdin's projections of the states", "program": "our DFT code", "known_error": "In our tests on 61 crystals, our DFT code and VASP agreed within 0.05 eV on a centre and 1 point on a share nine times in ten, but another choice of orbitals often changes a share by 10 to 60% of itself, and typically moves a centre by 0.1 eV, or by 0.3 for an early metal's d and 0.7 for a metal's p."}, "notes": ["Our DFT code projects the states on free atoms' orbitals, made orthogonal by Löwdin's method, and our own script averages over energy, so counts and shares are approximate.", "A shell's centre is the mean energy of the middle 80% of its filled states, over all its element's atoms, and its marks are the means around their 10% and 90% points. Its count includes its share of the bonds, so a formally empty shell has one too.", "Energies are from the valence-band top, and states are counted down to −17 eV. A shell may have gaps between its marks, so its centre is a mean and needn't be a level. Weight in a distant band can pull a mark far out, and the centre too.", "The shares of the highest filled and the lowest empty state are means over any states that are degenerate with them. Those within 0.3 eV can differ, since a flatter band nearby can outweigh that state.", "The rest of the states lies in shells that aren't named, such as most elements' outer s, or in no orbital, as between the atoms. Most metals' empty p shells aren't projected on, so their neighbours' counts and shares take in part of that weight.", "The empty d shell of Ba is projected on for the shares, and not for the counts.", "The d shell of Ba is wide enough to take in part of the neighbours' states, so its weight in the filled states can be too high.", "These states are calculated without spin–orbit coupling, which would split Ba 5p and Sb 5p.", "The remaining notes are on the crystal's structure and ground state.", "Without spin–orbit coupling, a narrow gap in r²SCAN+rVV10 of a compound of Sb, Te, Hg or Tl can be too wide as well as too narrow."], "values": {"filled_shells": {"Ba 5p": {"electrons_per_atom": 6.0, "centre_eV": -13.59, "lower_mark_eV": -13.7, "upper_mark_eV": -13.5}, "Sb 5s": {"electrons_per_atom": 1.8, "centre_eV": -8.26, "lower_mark_eV": -8.7, "upper_mark_eV": -7.3}, "Sb 5p": {"electrons_per_atom": 5.0, "centre_eV": -1.36, "lower_mark_eV": -2.9, "upper_mark_eV": -0.5}}, "shares_within_0.3_eV_of_the_valence_band_top_percent": {"Sb 5p": 86, "Ba 5d": 10, "the rest": 4}, "shares_within_0.3_eV_of_the_conduction_band_bottom_percent": {"Ba 5d": 85, "Sb 5p": 7, "the rest": 8}, "shares_of_the_highest_filled_state_percent": {"Sb 5p": 93, "Ba 5d": 4, "the rest": 4}, "shares_of_the_lowest_empty_state_percent": {"Ba 5d": 89, "Sb 5p": 6, "the rest": 5}}, "structure": {"cell": {"a": 7.424, "b": 14.312, "c": 7.047}, "sites": [["Ba", "8j", 0.1887, 0.3589, 0], ["Mg", "4a", 0, 0, 0.25], ["Sb", "8j", 0.2141, 0.1128, 0]], "relaxed_in": "r²SCAN+rVV10", "starting_structure": "a guess, made by putting other elements into another crystal's structure, and relaxing or resizing it with learned potentials"}, "ground_state": {"method": "r²SCAN+rVV10", "program": "our DFT code", "energy_above_hull_meV_per_atom": 0, "magnetic_order": "none"}, "notes_on_the_results": {"notes": ["The highest energy at which Ba 5p holds most of the states is −13.42 eV, and the next band begins 4.40 eV above that."]}, "run_times": {"this_property": ["Our DFT code, r²SCAN+rVV10 single point with density of states, 2 runs (10 atoms, 5×5×5 k-mesh, 9×9×9 k-mesh for the density of states): 29 to 30 s each on 16 vCPUs (AMD EPYC).", "Of these, the runs added for the analysis of the shells (methods run: r²SCAN+rVV10) used 8.0 vCPU-minutes.", "Of these, the runs added for the analysis of the band edges (methods run: r²SCAN+rVV10) used 7.7 vCPU-minutes.", "A calculation may also rest on runs that weren't added for it."]}}